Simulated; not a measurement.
{"material": "R-3m RbLaO₂(10-14) on P-4m2 AlInAs₂(112) [zincblende (110)]", "family": "junctions of semiconductors and insulators", "design": {"substrate": "AlInAs2", "film": "RbLaO2", "fit": 1}, "method": "One abrupt interface between two stoichiometric slabs in vacuum, at 0 K, with the film strained to the substrate. Indices are on the axes of each space group's standard setting. Each crystal was relaxed beforehand in r²SCAN+rVV10 in VASP. The learned potential PET-MAD ranked its faces and endings, and with D3 chose the arrangement, and but for magnetic metals and some other magnets set the film's thinning and inner displacements and each slab's far face, which DFT holds as they are. r²SCAN+rVV10 in our DFT code (PAW, 480 eV, dipole correction) relaxed up to 6 Å on each side of the interface, and the same atoms of each slab alone, for up to three pairs of endings. The values are those of the pair with the highest work of separation less the cost of its two cuts, which is the potential's less what the bare slabs gain in DFT. Band edges are those of the unstrained bulk crystals in HSE06, plus any spin–orbit shift from r²SCAN in VASP, lined up by the atoms' potentials in each slab's middle, and followed to the interface along any field there.", "check_against_measurements": {"summary": "The valence offsets were compared with published measurements on 103 pairs, whatever face was measured, and the conduction offsets on 40, many of them derived from measured gaps. They were 0.91 and 0.93 eV off (root mean square). Half of the valence offsets were within 0.38 eV, but 19 missed by over 1 eV, and the worst by 3.9 eV. Sorted afterwards, those with a face that is said to be made neutral by a partly filled plane, or with a warning of a field, did no better than predicting no change, and those with a gap of over 6 eV were about 1.2 eV off. The work and the dipole are unchecked. About a fifth of the library was added after this comparison: most of its magnets, ordered alloys and semimetals, every crystal of over 24 atoms, and those with Pr, Nd or a noble gas.", "properties": {"valence offset": {"bar": "missed, with a mean error in a change of 0.92 eV, against a bar of 0.35 and 1.76 for predicting no change", "least_change_taken_as_resolved": "0.95 eV"}, "conduction offset": {"bar": "missed, with a mean error in a change of 0.70 eV, against a bar of 0.35 and 1.42 for predicting no change", "least_change_taken_as_resolved": "0.95 eV"}}}, "known_limit": "Our DFT code often warns that a k-mesh, which is shifted off Γ, lacks the crystal's symmetry. For 107 bulk crystals with that warning, the HSE06 gaps were within 0.1 eV of VASP's. Its effect on the slabs is untested.", "warnings": ["AlInAs₂ is a small ordered cell, which stands for a crystal whose mixed atoms are usually disordered. Its gap and band edges may differ from a random one's by a few tenths of an eV.", "Nothing tests how far the two crystals would react in time, or whether this interface could be grown. Other faces, endings or oxygen contents can give very different values."], "caution": "Some of these results are doubtful; see the notes after them.", "substrate": {"formula": "AlInAs2", "space_group": "P-4m2", "lattice_lengths_A": [4.14, 4.14, 5.898], "face": "(112)", "cells_in_the_ending": 1, "outer_planes_before_relaxing": "AlInAs₂, AlInAs₂ at 2.2 Å", "on_the_relaxed_bare_face": "each element's outermost atom lies at a depth of 0.0 Å for As, 0.7 Å for In and 0.8 Å for Al", "hse06_gap_eV": 1.4, "r2scan_rvv10_gap_without_spin_orbit_coupling_eV": 1.22, "spin_orbit_coupling_included": true, "bare_ionisation_energy_eV": 5.35, "bare_electron_affinity_eV": 3.95}, "film": {"formula": "RbLaO2", "space_group": "R-3m", "lattice_lengths_A": [3.722, 3.722, 19.47], "face": "(10-14)", "cells_in_the_ending": 1, "outer_planes_before_relaxing": "RbLaO, O at 0.5 Å, RbLaO at 2.8 Å", "on_the_relaxed_bare_face": "each element's outermost atom lies at a depth of 0.0 Å for Rb, 0.2 Å for O and 0.3 Å for La", "note": "The lattice lengths are the unstrained crystal's, and the bare levels the strained film's.", "hse06_gap_eV": 4.75, "r2scan_rvv10_gap_without_spin_orbit_coupling_eV": 3.78, "spin_orbit_coupling_included": true, "bare_ionisation_energy_eV": 4.49, "bare_electron_affinity_eV": -0.26}, "fit": "5 cells of RbLaO₂(10-14) on 3 of AlInAs₂(112), with [3-2-1-1] along [11-1], in 146.0 Å² and 272 atoms; the film is strained by +5.0% and −4.0% in the plane and +0.0% along its normal", "values": {"valence_offset_eV": -1.3, "conduction_offset_eV": 2.04, "work_of_separation_J_per_m2": 0.65, "shortest_distance_across_A": 1.74, "interface_dipole_eV": -2.16, "alignment": "straddling (type I), with the lower conduction edge in AlInAs₂ and the higher valence edge in AlInAs₂"}, "standard_errors": {}, "definitions": {"valence_offset_eV": "The film's valence edge less the substrate's.", "conduction_offset_eV": "The film's conduction edge less the substrate's.", "work_of_separation_J_per_m2": "The energy to part the interface into two relaxed slabs, with the film still strained.", "shortest_distance_across_A": "The shortest distance between an atom of the substrate and one of the film.", "interface_dipole_eV": "How far joining raises the film's levels against the substrate's, from where a common vacuum level puts them."}, "search": ["the learned potential PET-MAD, with D3's dispersion, relaxed 32 placings, and has a work of separation of 0.68 J/m² for this one", "AlInAs₂ ends, before relaxing and in one cell of its face, in AlInAs₂, AlInAs₂ at 2.2 Å", "RbLaO₂ ends, before relaxing and in one cell of its face, in RbLaO, O at 0.5 Å, RbLaO at 2.8 Å", "AlInAs₂'s indices are on its ordered cell's axes, and its (112) is the (110) face of its parent zincblende"], "other_endings": [], "bonding": "shortest distance across 1.74 Å (O–Al, the film's atom first); contacts within 1.17 times their covalent radii and 0.7 Å of both atoms' shortest: O–Al 0.7 per nm² at 1.74 Å, O–In 0.7 per nm² at 2.10 Å, La–As 2.1 per nm² at 3.22–3.34 Å, Rb–As 4.1 per nm² at 3.29–3.75 Å, Rb–In 1.4 per nm² at 3.71–3.97 Å, Rb–Al 0.7 per nm² at 3.79 Å", "structure": {"cell_A": [[0.0, 8.311, 0.0], [-17.564, 0.0, 0.0], [0.0, 0.0, 53.76]], "symbols": "As In Al As As In Al As As In Al As As In Al As As In Al As As In Al As As In Al As As In Al As As In Al As As In Al As As In Al As As In Al As As In Al As As In Al As As In Al As As In Al As As In Al As As In Al As As In Al As As In Al As As In Al As As In Al As As In Al As As In Al As As In Al As As In Al As As In Al As As In Al As As In Al As As In Al As As In Al As As In Al As As In Al As O Rb La O O Rb La O O Rb La O O Rb La O O Rb La O O Rb La O O Rb La O O Rb La O O Rb La O O Rb La O O Rb La O O Rb La O O Rb La O O Rb La O O Rb La O O Rb La O O Rb La O O Rb La O O Rb La O O Rb La O O Rb La O O Rb La O O Rb La O O Rb La O O Rb La O O Rb La O O Rb La O O Rb La O O Rb La O O Rb La O O Rb La O O Rb La O O Rb La O O Rb La O O Rb La O", "substrate_atoms": 132, "positions_from_the_learned_potential_A": [[-7.4, 1.82, 6.58], [-12.13, 4.05, 7.34], [-6.29, 8.14, 7.39], [-7.6, 6.2, 6.76], [-10.25, 8.08, 8.91], [-8.76, 1.93, 8.86], [-8.78, 6.1, 8.91], [-10.23, 4.1, 9.1], [-7.33, 6.02, 10.95], [-11.73, 8.2, 11.08], [-11.72, 4.03, 11.08], [-7.36, 2.05, 11.12], [-10.25, 3.96, 13.04], [-8.78, 6.12, 13.13], [-8.78, 1.97, 13.13], [-10.25, 8.29, 13.22], [-7.32, 1.9, 15.12], [-5.85, 4.06, 15.21], [-11.71, 8.22, 15.21], [-7.32, 6.23, 15.3], [-10.25, 8.14, 17.2], [-8.78, 2.0, 17.29], [-8.78, 6.16, 17.29], [-10.25, 4.17, 17.38], [-7.32, 6.08, 19.28], [-11.71, 8.25, 19.36], [-5.85, 4.09, 19.36], [-7.32, 2.11, 19.45], [-10.25, 4.02, 21.35], [-8.78, 6.19, 21.44], [-8.78, 2.03, 21.44], [-10.25, 0.04, 21.53], [-7.39, 1.96, 23.47], [-11.69, 4.12, 23.59], [-11.72, 8.27, 23.49], [-7.36, 6.28, 23.63], [-10.23, 8.16, 25.51], [-8.86, 2.08, 25.67], [-8.82, 6.12, 25.64], [-10.34, 4.21, 25.89], [-7.5, 6.03, 27.78], [-12.19, 8.21, 27.2], [-11.78, 4.03, 28.02], [-7.24, 2.09, 27.84], [-1.55, 1.82, 6.58], [-6.28, 4.05, 7.34], [-0.43, 8.14, 7.39], [-1.75, 6.2, 6.76], [-4.4, 8.08, 8.91], [-2.91, 1.93, 8.86], [-2.93, 6.1, 8.91], [-4.37, 4.1, 9.1], [-1.48, 6.02, 10.95], [-5.88, 8.2, 11.08], [-5.87, 4.03, 11.08], [-1.5, 2.05, 11.12], [-4.39, 3.96, 13.04], [-2.93, 6.12, 13.13], [-2.93, 1.97, 13.13], [-4.39, 8.29, 13.22], [-1.46, 1.9, 15.12], [-0.0, 4.06, 15.21], [-5.85, 8.22, 15.21], [-1.46, 6.23, 15.3], [-4.39, 8.14, 17.2], [-2.93, 2.0, 17.29], [-2.93, 6.16, 17.29], [-4.39, 4.17, 17.38], [-1.46, 6.08, 19.28], [-5.85, 8.25, 19.36], [-0.0, 4.09, 19.36], [-1.46, 2.11, 19.45], [-4.39, 4.02, 21.35], [-2.93, 6.19, 21.44], [-2.93, 2.03, 21.44], [-4.39, 0.04, 21.53], [-1.43, 1.93, 23.4], [-5.91, 4.11, 23.43], [-5.92, 8.29, 23.43], [-1.43, 6.28, 23.59], [-4.34, 8.22, 25.33], [-2.86, 2.08, 25.56], [-2.9, 6.25, 25.54], [-4.34, 4.24, 25.54], [-1.76, 6.22, 27.67], [-6.22, 8.14, 27.02], [-6.18, 4.12, 27.05], [-1.58, 2.36, 27.79], [-13.25, 1.82, 6.58], [-0.42, 4.05, 7.34], [-12.14, 8.14, 7.39], [-13.46, 6.2, 6.76], [-16.1, 8.08, 8.91], [-14.62, 1.93, 8.86], [-14.64, 6.1, 8.91], [-16.08, 4.1, 9.1], [-13.19, 6.02, 10.95], [-0.02, 8.2, 11.08], [-0.01, 4.03, 11.08], [-13.21, 2.05, 11.12], [-16.1, 3.96, 13.04], [-14.64, 6.12, 13.13], [-14.64, 1.97, 13.13], [-16.1, 8.29, 13.22], [-13.17, 1.9, 15.12], [-11.71, 4.06, 15.21], [0.0, 8.22, 15.21], [-13.17, 6.23, 15.3], [-16.1, 8.14, 17.2], [-14.64, 2.0, 17.29], [-14.64, 6.16, 17.29], [-16.1, 4.17, 17.38], [-13.17, 6.08, 19.28], [0.0, 8.25, 19.36], [-11.71, 4.09, 19.36], [-13.17, 2.11, 19.45], [-16.1, 4.02, 21.35], [-14.64, 6.19, 21.44], [-14.64, 2.03, 21.44], [-16.1, 0.04, 21.53], [-13.17, 1.96, 23.44], [-17.54, 4.1, 23.49], [-17.52, 8.26, 23.57], [-13.18, 6.29, 23.64], [-16.16, 8.17, 25.66], [-14.64, 1.98, 25.61], [-14.61, 6.22, 25.68], [-16.04, 4.22, 25.66], [-13.41, 6.04, 27.82], [-0.21, 0.12, 27.79], [-0.45, 4.31, 27.01], [-13.35, 2.08, 27.89], [-15.33, 3.77, 46.95], [-12.36, 2.6, 47.18], [-10.65, 7.51, 46.82], [-13.15, 8.15, 46.63], [-10.77, 7.73, 44.54], [-14.95, 3.27, 44.21], [-13.22, 0.0, 44.28], [-15.65, 0.51, 43.97], [-13.26, 0.07, 41.81], [-10.45, 7.26, 41.55], [-12.21, 2.27, 41.55], [-14.67, 2.81, 41.29], [-12.31, 2.42, 39.12], [-13.01, 7.95, 38.86], [-14.77, 2.96, 38.86], [-13.71, 5.16, 38.6], [-14.87, 3.11, 36.44], [-12.05, 1.99, 36.17], [-10.3, 6.97, 36.17], [-12.76, 7.52, 35.91], [-10.39, 7.1, 33.79], [-14.63, 2.55, 33.56], [-12.79, 7.61, 33.45], [-15.23, 8.04, 33.05], [-12.7, 7.74, 31.1], [-13.82, 4.73, 30.79], [-15.11, 8.14, 30.64], [-14.26, 1.92, 31.0], [-11.82, 5.44, 46.95], [-8.85, 4.27, 47.18], [-7.14, 0.86, 46.82], [-9.64, 1.5, 46.63], [-7.26, 1.08, 44.54], [-11.43, 4.93, 44.21], [-9.71, 1.66, 44.28], [-12.14, 2.17, 43.97], [-9.75, 1.73, 41.81], [-6.93, 0.61, 41.55], [-8.69, 3.93, 41.55], [-11.15, 4.47, 41.29], [-8.79, 4.08, 39.12], [-9.49, 1.3, 38.86], [-11.25, 4.62, 38.86], [-10.2, 6.83, 38.6], [-11.35, 4.77, 36.44], [-8.54, 3.65, 36.17], [-6.79, 0.33, 36.17], [-9.25, 0.87, 35.91], [-6.87, 0.46, 33.76], [-11.08, 4.36, 33.43], [-9.32, 1.0, 33.42], [-11.74, 1.59, 33.17], [-9.49, 1.29, 31.11], [-10.22, 6.65, 30.09], [-11.91, 1.63, 30.8], [-11.11, 3.91, 29.63], [-8.3, 7.1, 46.95], [-5.33, 5.93, 47.18], [-3.63, 2.53, 46.82], [-6.13, 3.17, 46.63], [-3.75, 2.74, 44.54], [-7.92, 6.59, 44.21], [-6.2, 3.33, 44.28], [-8.63, 3.83, 43.97], [-6.23, 3.39, 41.81], [-3.42, 2.27, 41.55], [-5.18, 5.6, 41.55], [-7.64, 6.14, 41.29], [-5.28, 5.74, 39.12], [-5.98, 2.96, 38.86], [-7.74, 6.29, 38.86], [-6.69, 0.18, 38.6], [-7.84, 6.43, 36.44], [-5.03, 5.31, 36.17], [-3.28, 1.99, 36.17], [-5.74, 2.53, 35.91], [-3.34, 2.08, 33.78], [-7.59, 5.99, 33.54], [-5.78, 2.63, 33.48], [-8.23, 3.21, 33.12], [-5.9, 2.75, 31.13], [-6.82, 8.23, 30.7], [-8.07, 3.39, 30.76], [-7.1, 5.43, 30.95], [-4.79, 0.45, 46.95], [-1.82, 7.59, 47.18], [-0.11, 4.19, 46.82], [-2.61, 4.83, 46.63], [-0.23, 4.4, 44.54], [-4.41, 8.25, 44.21], [-2.69, 4.99, 44.28], [-5.11, 5.49, 43.97], [-2.72, 5.05, 41.81], [-17.47, 3.94, 41.55], [-1.67, 7.26, 41.55], [-4.13, 7.8, 41.29], [-1.77, 7.4, 39.12], [-2.47, 4.62, 38.86], [-4.23, 7.95, 38.86], [-3.18, 1.84, 38.6], [-4.33, 8.09, 36.44], [-1.52, 6.98, 36.17], [-17.33, 3.65, 36.17], [-2.22, 4.19, 35.91], [-17.4, 3.68, 33.79], [-4.0, 7.64, 33.52], [-2.24, 4.24, 33.46], [-4.67, 4.83, 33.19], [-2.34, 4.42, 31.15], [-3.43, 1.58, 30.43], [-4.74, 5.11, 30.88], [-3.62, 7.1, 30.87], [-1.28, 2.11, 46.95], [-15.87, 0.94, 47.18], [-14.17, 5.85, 46.82], [-16.66, 6.49, 46.63], [-14.28, 6.06, 44.54], [-0.9, 1.6, 44.21], [-16.74, 6.65, 44.28], [-1.6, 7.16, 43.97], [-16.77, 6.72, 41.81], [-13.96, 5.6, 41.55], [-15.72, 0.61, 41.55], [-0.62, 1.15, 41.29], [-15.82, 0.76, 39.12], [-16.52, 6.29, 38.86], [-0.72, 1.3, 38.86], [-17.23, 3.5, 38.6], [-0.81, 1.45, 36.44], [-15.57, 0.33, 36.17], [-13.81, 5.31, 36.17], [-16.27, 5.85, 35.91], [-13.8, 5.39, 33.78], [-0.52, 0.98, 33.34], [-16.31, 5.9, 33.43], [-1.15, 6.51, 33.16], [-16.42, 5.93, 31.14], [-17.02, 3.14, 30.37], [-1.28, 6.5, 30.79], [-17.37, 0.17, 29.87]], "relaxed_positions_A": [[-7.4, 1.82, 6.58], [-12.13, 4.05, 7.34], [-6.29, 8.14, 7.39], [-7.6, 6.2, 6.76], [-10.25, 8.08, 8.91], [-8.76, 1.93, 8.86], [-8.78, 6.1, 8.91], [-10.23, 4.1, 9.1], [-7.33, 6.02, 10.95], [-11.73, 8.2, 11.08], [-11.72, 4.03, 11.08], [-7.36, 2.05, 11.12], [-10.25, 3.96, 13.04], [-8.78, 6.12, 13.13], [-8.78, 1.97, 13.13], [-10.25, 8.29, 13.22], [-7.32, 1.9, 15.12], [-5.85, 4.06, 15.21], [-11.71, 8.22, 15.21], [-7.32, 6.23, 15.3], [-10.25, 8.14, 17.2], [-8.78, 2.0, 17.29], [-8.78, 6.16, 17.29], [-10.25, 4.17, 17.38], [-7.32, 6.08, 19.28], [-11.71, 8.25, 19.36], [-5.85, 4.09, 19.36], [-7.32, 2.11, 19.45], [-10.25, 4.02, 21.35], [-8.78, 6.19, 21.44], [-8.78, 2.03, 21.44], [-10.25, 0.04, 21.53], [-7.39, 1.95, 23.47], [-11.69, 4.11, 23.59], [-11.71, 8.27, 23.51], [-7.36, 6.29, 23.62], [-10.24, 8.16, 25.54], [-8.85, 2.08, 25.69], [-8.82, 6.14, 25.64], [-10.34, 4.21, 25.88], [-7.53, 6.06, 27.79], [-12.21, 8.2, 27.26], [-11.76, 4.03, 28.04], [-7.26, 2.13, 27.85], [-1.55, 1.82, 6.58], [-6.28, 4.05, 7.34], [-0.43, 8.14, 7.39], [-1.75, 6.2, 6.76], [-4.4, 8.08, 8.91], [-2.91, 1.93, 8.86], [-2.93, 6.1, 8.91], [-4.37, 4.1, 9.1], [-1.48, 6.02, 10.95], [-5.88, 8.2, 11.08], [-5.87, 4.03, 11.08], [-1.5, 2.05, 11.12], [-4.39, 3.96, 13.04], [-2.93, 6.12, 13.13], [-2.93, 1.97, 13.13], [-4.39, 8.29, 13.22], [-1.46, 1.9, 15.12], [0.0, 4.06, 15.21], [-5.85, 8.22, 15.21], [-1.46, 6.23, 15.3], [-4.39, 8.14, 17.2], [-2.93, 2.0, 17.29], [-2.93, 6.16, 17.29], [-4.39, 4.17, 17.38], [-1.46, 6.08, 19.28], [-5.85, 8.25, 19.36], [0.0, 4.09, 19.36], [-1.46, 2.11, 19.45], [-4.39, 4.02, 21.35], [-2.93, 6.19, 21.44], [-2.93, 2.03, 21.44], [-4.39, 0.04, 21.53], [-1.45, 1.93, 23.41], [-5.92, 4.11, 23.45], [-5.9, 8.29, 23.45], [-1.43, 6.29, 23.58], [-4.34, 8.23, 25.36], [-2.88, 2.09, 25.59], [-2.89, 6.26, 25.55], [-4.35, 4.27, 25.55], [-1.76, 6.2, 27.69], [-6.21, 8.18, 27.08], [-6.23, 4.16, 27.03], [-1.58, 2.35, 27.81], [-13.25, 1.82, 6.58], [-0.42, 4.05, 7.34], [-12.14, 8.14, 7.39], [-13.46, 6.2, 6.76], [-16.1, 8.08, 8.91], [-14.62, 1.93, 8.86], [-14.64, 6.1, 8.91], [-16.08, 4.1, 9.1], [-13.19, 6.02, 10.95], [-0.02, 8.2, 11.08], [-0.01, 4.03, 11.08], [-13.21, 2.05, 11.12], [-16.1, 3.96, 13.04], [-14.64, 6.12, 13.13], [-14.64, 1.97, 13.13], [-16.1, 8.29, 13.22], [-13.17, 1.9, 15.12], [-11.71, 4.06, 15.21], [0.0, 8.22, 15.21], [-13.17, 6.23, 15.3], [-16.1, 8.14, 17.2], [-14.64, 2.0, 17.29], [-14.64, 6.16, 17.29], [-16.1, 4.17, 17.38], [-13.17, 6.08, 19.28], [0.0, 8.25, 19.36], [-11.71, 4.09, 19.36], [-13.17, 2.11, 19.45], [-16.1, 4.02, 21.35], [-14.64, 6.19, 21.44], [-14.64, 2.03, 21.44], [-16.1, 0.04, 21.53], [-13.18, 1.95, 23.44], [-17.55, 4.1, 23.5], [-17.5, 8.27, 23.59], [-13.18, 6.29, 23.63], [-16.15, 8.16, 25.68], [-14.62, 1.97, 25.64], [-14.59, 6.21, 25.69], [-16.03, 4.21, 25.66], [-13.41, 6.0, 27.82], [-0.23, 0.1, 27.82], [-0.46, 4.3, 27.01], [-13.35, 2.1, 27.91], [-15.31, 3.74, 47.0], [-12.34, 2.57, 47.23], [-10.63, 7.48, 46.87], [-13.13, 8.12, 46.68], [-10.75, 7.69, 44.59], [-14.93, 3.23, 44.26], [-13.2, -0.03, 44.33], [-15.63, 0.47, 44.02], [-13.24, 0.03, 41.86], [-10.43, 7.23, 41.6], [-12.19, 2.24, 41.6], [-14.65, 2.78, 41.34], [-12.29, 2.38, 39.17], [-12.99, 7.92, 38.91], [-14.75, 2.93, 38.91], [-13.69, 5.13, 38.65], [-14.84, 3.07, 36.48], [-12.03, 1.96, 36.22], [-10.28, 6.94, 36.22], [-12.74, 7.48, 35.96], [-10.38, 7.07, 33.8], [-14.61, 2.53, 33.63], [-12.78, 7.59, 33.52], [-15.24, 8.06, 33.1], [-12.71, 7.76, 31.12], [-13.79, 4.78, 30.86], [-15.12, 8.16, 30.74], [-14.26, 1.96, 31.06], [-11.8, 5.4, 47.0], [-8.83, 4.23, 47.23], [-7.12, 0.83, 46.87], [-9.62, 1.47, 46.68], [-7.24, 1.04, 44.59], [-11.41, 4.9, 44.26], [-9.69, 1.63, 44.33], [-12.12, 2.14, 44.02], [-9.73, 1.7, 41.86], [-6.91, 0.58, 41.6], [-8.67, 3.9, 41.6], [-11.13, 4.44, 41.34], [-8.77, 4.05, 39.17], [-9.47, 1.27, 38.91], [-11.23, 4.59, 38.91], [-10.18, 6.79, 38.65], [-11.33, 4.74, 36.48], [-8.52, 3.62, 36.22], [-6.77, 0.29, 36.22], [-9.23, 0.83, 35.96], [-6.86, 0.44, 33.79], [-11.04, 4.34, 33.53], [-9.3, 0.96, 33.48], [-11.73, 1.57, 33.22], [-9.49, 1.25, 31.15], [-10.17, 6.65, 30.29], [-11.91, 1.64, 30.89], [-11.1, 3.91, 29.64], [-8.28, 7.06, 47.0], [-5.31, 5.89, 47.23], [-3.61, 2.49, 46.87], [-6.11, 3.13, 46.68], [-3.73, 2.71, 44.59], [-7.9, 6.56, 44.26], [-6.18, 3.29, 44.33], [-8.61, 3.8, 44.02], [-6.21, 3.36, 41.86], [-3.4, 2.24, 41.6], [-5.16, 5.56, 41.6], [-7.62, 6.1, 41.34], [-5.26, 5.71, 39.17], [-5.96, 2.93, 38.91], [-7.72, 6.25, 38.91], [-6.67, 0.14, 38.65], [-7.82, 6.4, 36.48], [-5.01, 5.28, 36.22], [-3.26, 1.95, 36.22], [-5.72, 2.5, 35.96], [-3.33, 2.06, 33.8], [-7.53, 5.95, 33.6], [-5.76, 2.6, 33.53], [-8.23, 3.19, 33.16], [-5.9, 2.74, 31.15], [-6.76, 8.23, 30.75], [-8.09, 3.37, 30.83], [-7.12, 5.42, 30.98], [-4.77, 0.42, 47.0], [-1.8, 7.56, 47.23], [-0.09, 4.15, 46.87], [-2.59, 4.8, 46.68], [-0.21, 4.37, 44.59], [-4.39, 8.22, 44.26], [-2.67, 4.95, 44.33], [-5.09, 5.46, 44.02], [-2.7, 5.02, 41.86], [-17.45, 3.9, 41.6], [-1.65, 7.22, 41.6], [-4.11, 7.77, 41.34], [-1.75, 7.37, 39.17], [-2.45, 4.59, 38.91], [-4.21, 7.91, 38.91], [-3.16, 1.81, 38.65], [-4.31, 8.06, 36.48], [-1.49, 6.94, 36.22], [-17.31, 3.62, 36.22], [-2.2, 4.16, 35.96], [-17.39, 3.67, 33.81], [-3.99, 7.6, 33.59], [-2.23, 4.23, 33.52], [-4.67, 4.82, 33.23], [-2.31, 4.4, 31.18], [-3.37, 1.58, 30.54], [-4.73, 5.07, 30.94], [-3.62, 7.09, 30.92], [-1.26, 2.08, 47.0], [-15.85, 0.91, 47.23], [-14.15, 5.82, 46.87], [-16.64, 6.46, 46.68], [-14.26, 6.03, 44.59], [-0.88, 1.57, 44.26], [-16.72, 6.62, 44.33], [-1.58, 7.12, 44.02], [-16.75, 6.68, 41.86], [-13.94, 5.56, 41.6], [-15.7, 0.58, 41.6], [-0.6, 1.12, 41.34], [-15.8, 0.72, 39.17], [-16.5, 6.25, 38.91], [-0.7, 1.27, 38.91], [-17.21, 3.47, 38.65], [-0.79, 1.41, 36.48], [-15.55, 0.29, 36.22], [-13.79, 5.28, 36.22], [-16.25, 5.82, 35.96], [-13.8, 5.39, 33.8], [-0.51, 0.96, 33.45], [-16.3, 5.89, 33.48], [-1.15, 6.5, 33.2], [-16.42, 5.94, 31.18], [-17.01, 3.17, 30.48], [-1.28, 6.49, 30.86], [-17.39, 0.18, 29.88]], "largest_force_eV_per_A": 0.038}, "notes_on_the_results": {"warnings": ["The crystals have begun to react or mix, and the values include that. These atoms have lost at least half of their shortest bonds to their own crystal, and are bonded to the other: 1 O of RbLaO₂ (from La to Al)."]}, "run_times": ["structure search with the learned potential PET-MAD and D3 (272 atoms): 417 s on 16 vCPUs (Intel Xeon).", "r²SCAN+rVV10 potentials and edges of a bulk crystal in our DFT code, 2 runs (4 atoms): 4 to 8 s each on 16 vCPUs (AMD EPYC).", "HSE06 band edges of a bulk crystal in our DFT code, 2 runs (4 atoms): 7 to 8 s each on 16 vCPUs (AMD EPYC).", "r²SCAN+rVV10 relaxation of a slab in our DFT code (272 atoms): 2,384 s on 60 vCPUs (Intel Xeon).", "r²SCAN+rVV10 single point of a slab in our DFT code (272 atoms): 933 s on 60 vCPUs (Intel Xeon).", "r²SCAN+rVV10 relaxation of a slab in our DFT code, 2 runs (132 to 140 atoms): 164 to 198 s each on 16 vCPUs (AMD EPYC).", "r²SCAN+rVV10 single point of a slab in our DFT code, 2 runs (132 to 140 atoms): 188 to 207 s each on 16 vCPUs (AMD EPYC).", "r²SCAN+rVV10 relaxation of a slab in our DFT code, with no result as it stopped with an error, 2 runs: 2,998 to 3,951 s each on 16 vCPUs (AMD EPYC)."]}